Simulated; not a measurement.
{"series": "The ideal strength of tetragonal crystals in tension along [1 0 0]", "what_changes": "the crystal", "about": "These values are gathered from the members' own records, and the series may have further members that aren't given here. A pair of members is compared in the methods that have both. The methods disagree on it if two put it in opposite orders, each by more than any stated margin, and it's otherwise too close to tell if one is within that margin. Signs are counted likewise. A percentage is null where the mean size is within the margin. Agreement between methods doesn't show that they're right.", "quantities": [{"quantity": "the peak stress, in GPa", "methods_and_checks": ["The ideal strength is the first peak of the true stress against the engineering strain, along a path that keeps the cell's periodicity and the symmetry that the load leaves. It is an upper bound for a crystal with no defects, and real ones usually fail far below it. Each functional followed its own path in VASP 6.6.1 (a patched build), but any value of HSE06's is an estimate from a single point. On the cases calculated so far, the main method missed its check against published measurements, most of them taken from abstracts or at second hand: the limit in tension should be at least the strength of the best whiskers, nanowires and sheets, and was 2.4 times that at the median of 31 axes. But it was over 10% below in 5, mostly fcc metals along [1 1 0], whose measurements are themselves doubtful. Over all, the order was right in 84% of the pairs whose measurements differ by over 30%."], "members": [{"member": "tetragonal ZrO2", "note": "In r²SCAN the path becomes unstable at about 2.1% strain and 4.73 GPa, which is 17% of its highest stress, by a soft phonon at Γ. Beyond that the crystal would leave this path. It may fail there, or turn into a less symmetric form that carries more, which wasn't followed. The functionals peak at very different strains, so they may not fail in the same way.", "r2SCAN": 28.0, "PBEsol": 27.2, "RPBE": 8.8, "HSE06": 27.1}, {"member": "tetragonal HfO2", "note": "In r²SCAN the path becomes unstable at about 1.08% strain and 2.62 GPa, which is 8% of its highest stress, by a soft phonon at Γ. Beyond that the crystal would leave this path. It may fail there, or turn into a less symmetric form that carries more, which wasn't followed. The functionals peak at very different strains, so they may not fail in the same way.", "r2SCAN": 31.1, "PBEsol": 30.1, "RPBE": 10.2, "HSE06": 29.8}], "agreement": {"margin": 0.2, "all methods": {"on_each_member's_sign": {"agree": 2, "disagree": 0}, "on_each_pair's_order": {"agree": 1, "disagree": 0}}, "PBEsol against r2SCAN": {"on_each_member's_sign": {"agree": 2, "disagree": 0}, "on_each_pair's_order": {"agree": 1, "disagree": 0}, "mean_difference": -0.9, "mean_absolute_difference_as_percent_of_the_mean_size": 3.0, "mean_absolute_difference_in_changes_between_members_as_percent_of_their_mean_size": 6.5}, "RPBE against r2SCAN": {"on_each_member's_sign": {"agree": 2, "disagree": 0}, "on_each_pair's_order": {"agree": 1, "disagree": 0}, "mean_difference": -20.1, "mean_absolute_difference_as_percent_of_the_mean_size": 67.9, "mean_absolute_difference_in_changes_between_members_as_percent_of_their_mean_size": 54.8}, "HSE06 against r2SCAN": {"on_each_member's_sign": {"agree": 2, "disagree": 0}, "on_each_pair's_order": {"agree": 1, "disagree": 0}, "mean_difference": -1.1, "mean_absolute_difference_as_percent_of_the_mean_size": 3.7, "mean_absolute_difference_in_changes_between_members_as_percent_of_their_mean_size": 12.9}}}, {"quantity": "the strain at the peak, in per cent", "methods_and_checks": ["The ideal strength is the first peak of the true stress against the engineering strain, along a path that keeps the cell's periodicity and the symmetry that the load leaves. It is an upper bound for a crystal with no defects, and real ones usually fail far below it. Each functional followed its own path in VASP 6.6.1 (a patched build), but any value of HSE06's is an estimate from a single point. On the cases calculated so far, the main method missed its check against published measurements, most of them taken from abstracts or at second hand: the limit in tension should be at least the strength of the best whiskers, nanowires and sheets, and was 2.4 times that at the median of 31 axes. But it was over 10% below in 5, mostly fcc metals along [1 1 0], whose measurements are themselves doubtful. Over all, the order was right in 84% of the pairs whose measurements differ by over 30%."], "members": [{"member": "tetragonal ZrO2", "note": "In r²SCAN the path becomes unstable at about 2.1% strain and 4.73 GPa, which is 17% of its highest stress, by a soft phonon at Γ. Beyond that the crystal would leave this path. It may fail there, or turn into a less symmetric form that carries more, which wasn't followed. The functionals peak at very different strains, so they may not fail in the same way.", "r2SCAN": 35.0, "PBEsol": 35.0, "RPBE": 8.1}, {"member": "tetragonal HfO2", "note": "In r²SCAN the path becomes unstable at about 1.08% strain and 2.62 GPa, which is 8% of its highest stress, by a soft phonon at Γ. Beyond that the crystal would leave this path. It may fail there, or turn into a less symmetric form that carries more, which wasn't followed. The functionals peak at very different strains, so they may not fail in the same way.", "r2SCAN": 35.0, "PBEsol": 35.0, "RPBE": 8.6}], "agreement": {"margin": 2.0, "all methods": {"on_each_member's_sign": {"agree": 2, "disagree": 0}, "on_each_pair's_order": {"agree": 0, "disagree": 0, "too_close_to_tell": 1}}, "PBEsol against r2SCAN": {"on_each_member's_sign": {"agree": 2, "disagree": 0}, "on_each_pair's_order": {"agree": 0, "disagree": 0, "too_close_to_tell": 1}, "mean_difference": 0.0, "mean_absolute_difference_as_percent_of_the_mean_size": 0.0, "mean_absolute_difference_in_changes_between_members_as_percent_of_their_mean_size": null}, "RPBE against r2SCAN": {"on_each_member's_sign": {"agree": 2, "disagree": 0}, "on_each_pair's_order": {"agree": 0, "disagree": 0, "too_close_to_tell": 1}, "mean_difference": -26.6, "mean_absolute_difference_as_percent_of_the_mean_size": 76.1, "mean_absolute_difference_in_changes_between_members_as_percent_of_their_mean_size": null}}}]}